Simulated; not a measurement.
{"material": "amorphous Al₅₀Ta₃₃Si₁₀Sr₇ oxide", "family": "silicate, aluminate and oxynitride glasses", "design": {"Al": 50, "Mg": 0, "Sr": 7, "La": 0, "Y": 0, "Sc": 0, "Ta": 33, "Ti": 0, "nitrogen": 0}, "nominal_atomic_percent": {"Al": 17.57, "Ta": 11.6, "Si": 3.52, "Sr": 2.46, "O": 64.85}, "method": "One small cell of this glass, which a learned potential quenched from the melt. r²SCAN in the DFT code relaxed the atoms without spin, in a cell whose volume the potential had set, and HSE06 was run on the result. A gap lies between a cell's highest filled and lowest empty levels at Γ, so tail and defect states count. The formation energy is from the elements' crystals and O₂ and N₂ molecules, with no correction. The quench is many orders of magnitude faster than any real melt's, and the glass has no hydrogen or pores, so a deposited film may be denser or lighter. This composition may crystallise or unmix when it is really melted.", "check_against_measurements": "None of these values has been checked against measurements.", "atoms_in_the_cell": {"Al": 13, "O": 50, "Si": 3, "Sr": 2, "Ta": 9}, "shows_crystalline_order": false, "formation_energy_ev_per_atom": -3.056, "r2scan_gap_ev": 3.633, "hse06_gap_ev": 4.777, "relaxation": {"converged": true, "steps": 11, "energy_change_ev": -0.263, "largest_force_left_ev_per_angstrom": 0.051}, "structure_from_the_learned_potential": {"cubic_cell_side_angstrom": 10.195, "positions_angstrom": {"Al": [[4.445, 5.905, 7.368], [5.594, 1.191, 5.285], [9.89, 8.496, 9.098], [4.362, 10.068, 0.489], [2.345, 5.046, 9.116], [4.484, 2.87, 3.429], [2.774, 2.95, 6.201], [5.032, 3.087, 10.191], [3.633, 0.472, 7.624], [9.522, 1.601, 9.256], [5.428, 3.015, 7.275], [6.654, 5.112, 1.798], [2.547, 8.242, 8.421]], "O": [[7.591, 10.184, 2.385], [5.755, 1.617, 3.404], [7.306, 0.388, 5.8], [5.404, 6.219, 1.549], [7.836, 5.462, 0.481], [5.984, 3.54, 8.81], [9.429, 2.195, 7.528], [1.603, 7.889, 5.093], [3.107, 7.399, 1.163], [6.443, 2.921, 5.827], [3.774, 9.612, 9.073], [4.301, 7.711, 3.455], [3.892, 2.294, 4.98], [5.857, 6.28, 8.312], [8.929, 3.697, 5.077], [3.385, 3.758, 9.895], [7.774, 5.304, 3.138], [9.468, 10.136, 8.456], [0.964, 8.367, 2.281], [5.324, 8.839, 1.246], [9.228, 8.796, 0.553], [0.744, 2.14, 10.187], [0.859, 7.865, 7.71], [1.196, 3.337, 5.378], [6.929, 5.901, 5.799], [8.837, 8.02, 3.377], [4.331, 6.979, 6.013], [4.058, 4.197, 6.931], [8.64, 4.624, 7.875], [10.13, 6.041, 5.999], [2.832, 10.058, 1.37], [5.132, 1.264, 7.14], [3.126, 6.495, 8.455], [3.002, 9.159, 6.895], [1.35, 4.403, 7.822], [5.297, 1.363, 0.489], [1.337, 5.007, 0.383], [10.05, 1.077, 5.159], [5.411, 4.356, 3.732], [1.417, 8.531, 9.846], [9.37, 8.738, 6.055], [8.27, 2.605, 2.921], [0.077, 0.902, 2.672], [8.602, 7.328, 8.656], [2.523, 1.765, 7.438], [3.277, 2.844, 2.162], [8.182, 1.716, 0.223], [6.081, 3.505, 1.373], [4.787, 9.75, 5.054], [0.696, 3.677, 2.598]], "Si": [[2.069, 8.667, 1.167], [4.597, 7.544, 1.843], [0.383, 7.613, 6.164]], "Sr": [[9.862, 6.066, 2.066], [6.925, 8.171, 4.789]], "Ta": [[7.57, 5.824, 8.849], [9.378, 9.392, 2.286], [9.979, 2.468, 3.792], [7.038, 4.468, 4.736], [1.815, 3.263, 1.034], [7.035, 1.677, 1.738], [3.512, 8.348, 5.123], [10.083, 4.219, 6.677], [9.003, 0.426, 6.535]]}}, "structure_relaxed_by_dft": {"cubic_cell_side_angstrom": 10.195, "positions_angstrom": {"Al": [[4.448, 5.892, 7.339], [5.591, 1.19, 5.299], [9.867, 8.489, 9.102], [4.387, 10.072, 0.485], [2.386, 5.035, 9.129], [4.465, 2.857, 3.458], [2.762, 2.908, 6.219], [5.078, 3.108, 10.17], [3.625, 0.464, 7.628], [9.548, 1.603, 9.279], [5.465, 3.021, 7.266], [6.638, 5.152, 1.748], [2.556, 8.27, 8.441]], "O": [[7.573, 10.191, 2.373], [5.746, 1.608, 3.399], [7.369, 0.416, 5.858], [5.318, 6.2, 1.548], [7.81, 5.522, 0.426], [6.02, 3.581, 8.792], [9.439, 2.196, 7.558], [1.638, 7.863, 5.119], [3.073, 7.463, 1.084], [6.423, 2.898, 5.79], [3.774, 9.616, 9.081], [4.132, 7.752, 3.392], [3.865, 2.245, 4.993], [5.859, 6.29, 8.271], [8.953, 3.7, 5.079], [3.393, 3.72, 9.903], [7.755, 5.322, 3.085], [9.488, 10.137, 8.496], [0.951, 8.487, 2.275], [5.323, 8.827, 1.241], [9.154, 8.622, 0.57], [0.801, 2.107, 0.005], [0.873, 7.854, 7.725], [1.211, 3.375, 5.406], [6.959, 5.799, 5.774], [8.819, 7.986, 3.372], [4.413, 6.953, 5.955], [4.047, 4.172, 6.952], [8.617, 4.599, 7.844], [10.127, 6.075, 5.999], [2.861, 10.118, 1.361], [5.114, 1.278, 7.157], [3.139, 6.497, 8.444], [3.014, 9.147, 6.879], [1.321, 4.437, 7.868], [5.324, 1.373, 0.465], [1.368, 5.007, 0.405], [10.108, 1.103, 5.191], [5.364, 4.349, 3.772], [1.386, 8.616, 9.846], [9.405, 8.757, 6.063], [8.189, 2.616, 3.003], [10.164, 0.912, 2.685], [8.59, 7.327, 8.575], [2.481, 1.723, 7.439], [3.252, 2.833, 2.191], [8.23, 1.715, 0.279], [6.112, 3.523, 1.352], [4.893, 9.692, 5.089], [0.646, 3.656, 2.571]], "Si": [[2.062, 8.748, 1.155], [4.54, 7.548, 1.814], [0.417, 7.634, 6.173]], "Sr": [[9.863, 6.073, 2.069], [7.03, 8.134, 4.969]], "Ta": [[7.569, 5.822, 8.794], [9.323, 9.332, 2.262], [9.934, 2.453, 3.774], [7.044, 4.407, 4.659], [1.826, 3.255, 1.049], [7.008, 1.658, 1.742], [3.56, 8.337, 5.127], [10.107, 4.257, 6.667], [9.068, 0.475, 6.558]]}}, "run_times": ["a learned potential's quench at 7 K/ps in LAMMPS, 4 melts to a run, 4 runs (398 atoms): 4,115 to 4,200 s each on 4 vCPUs (AMD EPYC).", "a learned potential's quench of 6 small cells in LAMMPS (77 atoms): 249 s on 4 vCPUs (AMD EPYC).", "r²SCAN relaxation, 6 runs (77 to 82 atoms): 47 to 96 s each on 16 vCPUs (AMD EPYC, Intel Xeon).", "r²SCAN single point, 6 runs (77 to 82 atoms): 8 to 11 s each on 16 vCPUs (AMD EPYC, Intel Xeon).", "HSE06 single point, 6 runs (77 to 82 atoms): 17 to 42 s each on 16 vCPUs (AMD EPYC, Intel Xeon)."]}